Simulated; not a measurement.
{"formula": "Sr11P10", "space_group": "I4/mmm", "property": "magnetic ground state among collinear orders", "method": {"name": "r²SCAN+rVV10", "program": "dft", "known_error": "On metals with no moment on V to Ni or in an f shell in our tests, it told rightly whether a magnet has a net moment or is an antiferromagnet in 4 of 7, gave moments to 7 of 18 that have no magnetic order, and made weak magnets' moments several times too large. Its competing phases and elements may have used any of our builds. Put on one zero, their energies agreed within 0.13 meV per atom in nine of ten, but about one magnetic run in fifty ended in another state."}, "notes": ["The moments are spins alone, and a site's is that within a sphere whose radius is about 0.4 of its atom's shortest bond.", "A label such as P3 counts that element's sites, in the structure's order.", "The polarisation is averaged over about 0.1 eV."], "caution": "Some of these results are doubtful; see the notes after them.", "values": {"magnetic_order": "ferrimagnetic", "kind_of_order_is_decided_in_this_method": false, "net_moment_μB_per_formula_unit": 0.25, "magnetisation_T": 0.005, "site_moments_μB": {"P3": 0.08, "P4": -0.08}, "spin_polarisation_at_fermi_level_percent": 73, "list_of_orders": [{"order": "weak moments", "energy_meV_per_magnetic_atom": 0}, {"order": "no moments", "energy_meV_per_magnetic_atom": 6.9}]}, "structure": {"cell": {"a": 11.422, "c": 16.97}, "sites": [["Sr", "4e", 0, 0, 0.3385], ["Sr", "8h", 0.1671, 0.1671, 0], ["Sr", "16n", 0, 0.2536, 0.1882], ["Sr", "16n", 0, 0.3277, 0.3954], ["P", "4d", 0, 0.5, 0.25], ["P", "4e", 0, 0, 0.1233], ["P", "8h", 0.3983, 0.3983, 0], ["P", "8i", 0.3545, 0, 0], ["P", "16m", 0.2147, 0.2147, 0.3086]], "relaxed_in": "r²SCAN+rVV10", "starting_structure": "a guess, made by putting other elements into another crystal's structure, and relaxing or resizing it with learned potentials"}, "ground_state": {"method": "r²SCAN+rVV10", "program": "dft", "energy_above_hull_meV_per_atom": 67}, "notes_on_the_results": {"notes": ["By their coarse meshes of k-points, the list's energies can be several meV off.", "The magnetic order is undecided, since the lowest states are too close to rank with confidence. The values are for one of them. Spins are parallel out to 3.32 Å, and opposed in all of the P3–P4 pairs at 4.58 Å and in all at 5.35 Å. DFT often gives a metal weak moments that the real one lacks, so this one's may not be real.", "No state is clearly lower than this one, of those found from eight collinear starts. The list's distances and energies, per magnetic atom, are from rougher runs with fewer k-points, on the structure relaxed from parallel spins. With the two compared states relaxed and with the full k-points, the best other state whose large spins aren't parallel, which has no moments, lies 3.4 meV per magnetic atom higher. One rougher run, whose opposed spins are slight within the atomic spheres, ended 2.3 meV per magnetic atom above parallel spins, and isn't counted among the other states. The atoms that count as magnetic here are 2/5 of the P.", "The ground state's Fermi level lies about 0.6 eV below a gap of about 0.6 eV, with 4 holes between them for every 42 atoms. It isn't a half-metal: the majority spin has a gap of 0.86 eV, but the Fermi level lies 0.27 eV below it."]}}